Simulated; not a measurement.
{"material": "Fm-3m LaMg₃(111) on P6₃22 BaAl₂O₄(0001)", "family": "metals on semiconductors and insulators", "design": {"substrate": "BaAl2O4", "film": "LaMg3", "fit": 1}, "method": "One abrupt interface between two stoichiometric slabs in vacuum, at 0 K, with the film strained to the substrate. Indices are on the axes of each space group's standard setting. Each crystal was relaxed beforehand in r²SCAN+rVV10 in VASP. The learned potential PET-MAD ranked its faces and endings, and with D3 chose the arrangement, and but for magnetic metals and some other magnets set the film's thinning and inner displacements and each slab's far face, which DFT holds as they are. r²SCAN+rVV10 in our DFT code (PAW, 480 eV, dipole correction) relaxed up to 6 Å on each side of the interface, and the same atoms of each slab alone, for up to three pairs of endings. The values are those of the pair with the highest work of separation less the cost of its two cuts, which is the potential's less what the bare slabs gain in DFT. Band edges are those of the unstrained bulk crystals in HSE06, plus any spin–orbit shift from r²SCAN in VASP, lined up by the atoms' potentials in each slab's middle, and followed to the interface along any field there.", "check_against_measurements": {"summary": "The barriers were compared with published measurements on 249 pairs, whatever face was measured and with a pair's two barriers related by its measured gap, and were 0.45 eV off for electrons and 0.53 for holes (root mean square), with the largest misses on wide gaps. Their differences between two substrates under one metal beat predicting none, though for electrons only narrowly without the gaps of over 5 eV, but those between two metals on one substrate didn't: they were 0.44 eV off against 0.38, though 70% of those measured at 0.2 eV or more had the right sign. The works were compared with those of 62 pairs, mostly from liquid drops on ceramics or glass and then raised by 28% (the median by which the solid metals' calculated surface energies exceed their liquids' measured surface tensions), and were 0.76 J/m² too high on average, most of all on nitrides, SiC and diamond, and their differences were worse than predicting none (1.04 against 0.54 J/m²). The dipole is unchecked. Where two metals' barriers were calculated to differ by 0.65 eV or more, the measured difference was typically a third of that, so a ranking of metals is the calculation's, and may not hold in real contacts. The 25 electron barriers that were calculated at 0.6 eV or less, with 1.5 eV or more for holes, were 0.5 eV too low on average. About a fifth of the library was added after this comparison: most of its magnets, ordered alloys and semimetals, every crystal of over 24 atoms, and those with Pr, Nd or a noble gas. Eleven electron barriers with those metals, seven of them Cr's, were then 0.77 eV off, or 0.43 without Cr on BN, which was 2.2 eV too low. Three more were stopped unfinished.", "properties": {"electron barrier": {"bar": "missed, with an error in a change of substrate of 0.63 eV, against a bar of 0.40 and 1.31 for predicting no change", "least_change_taken_as_resolved": "0.65 eV"}, "hole barrier": {"bar": "missed, with an error in a change of substrate of 0.80 eV, against a bar of 0.40 and 1.71 for predicting no change", "least_change_taken_as_resolved": "0.8 eV"}}, "failed": {"a barrier's change between two metals on one substrate": "an error of 0.44 eV, against a bar of 0.40 and 0.38 for predicting no change", "work of separation": "an error in a change of 1.04 J/m², against a bar of 0.45 and 0.54 for predicting no change"}}, "known_limit": "Against measurements of liquid metals on crystals with a gap, this method's works of separation did worse than predicting no change. They are those of ideal, clean faces, and can be many times the measured ones, above all on diamond, SiC and nitrides.", "warnings": ["Nothing tests how far the two crystals would react in time, or whether this interface could be grown. Other faces, endings or oxygen contents can give very different values."], "substrate": {"formula": "BaAl2O4", "space_group": "P6_322", "lattice_lengths_A": [5.183, 5.183, 8.867], "face": "(0001)", "cells_in_the_ending": 1, "outer_planes_before_relaxing": "Al, O₃ at 0.5 Å, Al at 1.0 Å, BaO at 2.7 Å", "on_the_relaxed_bare_face": "each element's outermost atom lies at a depth of 0.0 Å for Al, 0.2 Å for O and 2.4 Å for Ba", "hse06_gap_eV": 5.63, "r2scan_rvv10_gap_without_spin_orbit_coupling_eV": 4.43, "spin_orbit_coupling_included": true, "bare_ionisation_energy_eV": 7.17, "bare_electron_affinity_eV": 1.54}, "film": {"formula": "LaMg3", "space_group": "Fm-3m", "lattice_lengths_A": [7.47, 7.47, 7.47], "face": "(111)", "cells_in_the_ending": 1, "outer_planes_before_relaxing": "La, Mg at 1.1 Å, Mg at 2.2 Å", "on_the_relaxed_bare_face": "each element's outermost atom lies at a depth of 0.0 Å for La and 1.2 Å for Mg", "note": "The lattice lengths are the unstrained crystal's, and the bare levels the strained film's.", "bare_work_function_eV": 2.36}, "fit": "1 cell of LaMg₃(111) on 1 of BaAl₂O₄(0001), with [1-10] along [11-20], in 23.3 Å² and 47 atoms; the film is strained by −1.9% and −1.9% in the plane and +1.3% along its normal", "values": {"electron_barrier_eV": 0.48, "hole_barrier_eV": 5.16, "work_of_separation_J_per_m2": 2.57, "shortest_distance_across_A": 2.6, "interface_dipole_eV": 0.34}, "standard_errors": {}, "definitions": {"electron_barrier_eV": "The substrate's conduction edge less the Fermi level.", "hole_barrier_eV": "The Fermi level less the substrate's valence edge.", "work_of_separation_J_per_m2": "The energy to part the interface into two relaxed slabs, with the film still strained.", "shortest_distance_across_A": "The shortest distance between an atom of the substrate and one of the film.", "interface_dipole_eV": "How far joining raises the film's levels against the substrate's, from where a common vacuum level puts them."}, "search": ["the learned potential PET-MAD, with D3's dispersion, relaxed 96 placings of 6 pairs of endings, and has a work of separation of 2.70 J/m² for this one", "BaAl₂O₄ ends, before relaxing and in one cell of its face, in Al, O₃ at 0.5 Å, Al at 1.0 Å, BaO at 2.7 Å", "LaMg₃ ends, before relaxing and in one cell of its face, in La, Mg at 1.1 Å, Mg at 2.2 Å"], "other_endings": ["in the same DFT with LaMg₃ ending in Mg, La at 1.1 Å, Mg at 2.2 Å, which ranks 0.51 J/m² behind: electron barrier −0.13 eV, hole barrier 5.76 eV, dipole +2.35 eV and work of separation 2.16 J/m², with a bare work function of 3.76 eV for LaMg₃ and Mg–O nearest across (its joined cell's furthest atom, of Al, moved 0.38 Å; less sure, for charge in r²SCAN's own bands and a negative barrier)", "in the same DFT with LaMg₃ ending in Mg, Mg at 1.1 Å, Mg at 2.2 Å, which ranks 0.74 J/m² behind: electron barrier 0.24 eV, hole barrier 5.39 eV, dipole +1.09 eV and work of separation 1.83 J/m², with a bare work function of 2.88 eV for LaMg₃ and Mg–O nearest across (its joined cell's furthest atom, of Mg, moved 0.98 Å; less sure, for charge in r²SCAN's own bands)"], "bonding": "shortest distance across 2.60 Å (La–O, the film's atom first); contacts within 1.17 times their covalent radii and 0.7 Å of both atoms' shortest: La–O 12.9 per nm² at 2.60–2.61 Å, Mg–Al 4.3 per nm² at 2.87 Å, La–Al 12.9 per nm² at 3.24–3.25 Å", "structure": {"cell_A": [[5.183, 0.0, 0.0], [-2.592, 4.489, 0.0], [0.0, 0.0, 48.0]], "symbols": "Ba O Al O O O Al Ba O Al O O O Al Ba O Al O O O Al Ba O Al O O O Al Ba O Al O O O Al Mg Mg Mg La Mg Mg Mg La Mg Mg Mg La", "substrate_atoms": 35, "positions_from_the_learned_potential_A": [[2.59, 4.49, 7.22], [2.6, 1.5, 6.96], [2.59, 1.5, 8.69], [3.5, 2.91, 9.27], [0.91, 1.58, 9.27], [3.36, 0.01, 9.28], [-0.0, 2.99, 9.75], [5.18, 0.0, 11.49], [0.0, 2.99, 11.49], [-0.0, 2.99, 13.23], [1.82, 0.0, 13.71], [-0.91, 1.58, 13.71], [1.68, 2.91, 13.71], [2.59, 1.5, 14.19], [0.0, 0.0, 15.93], [2.59, 1.5, 15.93], [2.59, 1.5, 17.66], [-1.68, 2.91, 18.14], [0.91, 1.58, 18.14], [3.36, 0.0, 18.14], [-0.0, 2.99, 18.62], [0.0, 0.0, 20.36], [-0.0, 2.99, 20.36], [-0.0, 2.99, 22.1], [1.82, 0.0, 22.58], [-0.91, 1.58, 22.58], [1.68, 2.91, 22.58], [2.59, 1.5, 23.05], [2.59, 4.49, 24.68], [2.59, 1.5, 24.8], [2.59, 1.49, 26.54], [-1.68, 2.94, 27.01], [0.89, 1.55, 27.01], [0.8, 4.47, 27.0], [0.0, 2.99, 27.59], [2.61, 1.5, 41.04], [0.02, 2.99, 39.78], [-2.57, 4.49, 39.55], [2.61, 1.5, 37.95], [0.02, 2.99, 36.7], [-2.58, 4.49, 35.74], [2.61, 1.49, 34.69], [0.01, 2.99, 33.56], [-2.58, 4.49, 32.24], [2.6, 1.49, 31.37], [0.01, 2.99, 30.44], [2.59, 4.48, 28.87]], "relaxed_positions_A": [[2.59, 4.49, 7.22], [2.6, 1.5, 6.96], [2.59, 1.5, 8.69], [3.5, 2.91, 9.27], [0.91, 1.58, 9.27], [3.36, 0.01, 9.28], [-0.0, 2.99, 9.75], [5.18, 0.0, 11.49], [0.0, 2.99, 11.49], [0.0, 2.99, 13.23], [1.82, 0.0, 13.71], [-0.91, 1.58, 13.71], [1.68, 2.91, 13.71], [2.59, 1.5, 14.19], [0.0, 0.0, 15.93], [2.59, 1.5, 15.93], [2.59, 1.5, 17.66], [-1.68, 2.91, 18.14], [0.91, 1.58, 18.14], [3.36, 0.0, 18.14], [0.0, 2.99, 18.62], [0.0, 0.0, 20.36], [0.0, 2.99, 20.36], [0.0, 2.99, 22.1], [1.82, 0.0, 22.58], [-0.91, 1.58, 22.58], [1.68, 2.91, 22.58], [2.59, 1.5, 23.06], [2.59, 4.49, 24.75], [2.59, 1.5, 24.81], [2.59, 1.49, 26.55], [-1.68, 2.96, 26.98], [0.88, 1.55, 26.99], [0.81, 4.46, 26.98], [0.0, 2.99, 27.62], [2.6, 1.5, 41.14], [0.01, 3.0, 39.88], [-2.58, 4.49, 39.65], [2.6, 1.51, 38.05], [0.01, 3.0, 36.8], [-2.59, 4.49, 35.84], [2.6, 1.5, 34.79], [0.01, 2.99, 33.67], [-2.58, 4.49, 32.33], [2.6, 1.49, 31.42], [0.0, 2.99, 30.49], [2.6, 4.49, 28.88]], "largest_force_eV_per_A": 0.033}, "run_times": ["structure search with the learned potential PET-MAD and D3 (47 atoms): 116 s on 16 vCPUs (Intel Xeon).", "r²SCAN+rVV10 potentials and edges of a bulk crystal in our DFT code (14 atoms): 6 s on 16 vCPUs (AMD EPYC).", "HSE06 band edges of a bulk crystal in our DFT code (14 atoms): 11 s on 16 vCPUs (AMD EPYC).", "r²SCAN+rVV10 relaxation of a slab in our DFT code, 6 runs (12 to 47 atoms): 14 to 107 s each on 16 vCPUs (AMD EPYC).", "r²SCAN+rVV10 single point of a slab in our DFT code, 7 runs (12 to 47 atoms): 15 to 84 s each on 16 vCPUs (AMD EPYC, Intel Xeon).", "r²SCAN+rVV10 relaxation of a slab in our DFT code (47 atoms): 736 s on 16 vCPUs (AMD EPYC)."]}